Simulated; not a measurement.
{"material": "P6₃/mmc Co(10-11) on P2/c NiWO₄(010)", "family": "metals on semiconductors and insulators", "design": {"substrate": "NiWO4", "film": "Co", "fit": 1}, "method": "One abrupt interface between two stoichiometric slabs in vacuum, at 0 K, with the film strained to the substrate. Indices are on the axes of each space group's standard setting. Each crystal was relaxed beforehand in r²SCAN+rVV10 in VASP. The learned potential PET-MAD ranked its faces and endings, and with D3 chose the arrangement, and but for magnetic metals and some other magnets set the film's thinning and inner displacements and each slab's far face, which DFT holds as they are. r²SCAN+rVV10 in our DFT code (PAW, 480 eV, dipole correction) relaxed up to 6 Å on each side of the interface, and the same atoms of each slab alone, for up to three pairs of endings. The values are those of the pair with the highest work of separation less the cost of its two cuts, which is the potential's less what the bare slabs gain in DFT. Band edges are those of the unstrained bulk crystals in HSE06, plus any spin–orbit shift from r²SCAN in VASP, lined up by the atoms' potentials in each slab's middle, and followed to the interface along any field there.", "check_against_measurements": {"summary": "The barriers were compared with published measurements on 249 pairs, whatever face was measured and with a pair's two barriers related by its measured gap, and were 0.45 eV off for electrons and 0.53 for holes (root mean square), with the largest misses on wide gaps. Their differences between two substrates under one metal beat predicting none, though for electrons only narrowly without the gaps of over 5 eV, but those between two metals on one substrate didn't: they were 0.44 eV off against 0.38, though 70% of those measured at 0.2 eV or more had the right sign. The works were compared with those of 62 pairs, mostly from liquid drops on ceramics or glass and then raised by 28% (the median by which the solid metals' calculated surface energies exceed their liquids' measured surface tensions), and were 0.76 J/m² too high on average, most of all on nitrides, SiC and diamond, and their differences were worse than predicting none (1.04 against 0.54 J/m²). The dipole is unchecked. Where two metals' barriers were calculated to differ by 0.65 eV or more, the measured difference was typically a third of that, so a ranking of metals is the calculation's, and may not hold in real contacts. The 25 electron barriers that were calculated at 0.6 eV or less, with 1.5 eV or more for holes, were 0.5 eV too low on average. About a fifth of the library was added after this comparison: most of its magnets, ordered alloys and semimetals, every crystal of over 24 atoms, and those with Pr, Nd or a noble gas. Eleven electron barriers with those metals, seven of them Cr's, were then 0.77 eV off, or 0.43 without Cr on BN, which was 2.2 eV too low. Three more were stopped unfinished.", "properties": {"electron barrier": {"bar": "missed, with an error in a change of substrate of 0.63 eV, against a bar of 0.40 and 1.31 for predicting no change", "least_change_taken_as_resolved": "0.65 eV"}, "hole barrier": {"bar": "missed, with an error in a change of substrate of 0.80 eV, against a bar of 0.40 and 1.71 for predicting no change", "least_change_taken_as_resolved": "0.8 eV"}}, "failed": {"a barrier's change between two metals on one substrate": "an error of 0.44 eV, against a bar of 0.40 and 0.38 for predicting no change", "work of separation": "an error in a change of 1.04 J/m², against a bar of 0.45 and 0.54 for predicting no change"}}, "known_limit": "Against measurements of liquid metals on crystals with a gap, this method's works of separation did worse than predicting no change. They are those of ideal, clean faces, and can be many times the measured ones, above all on diamond, SiC and nitrides.", "warnings": ["HSE06 can miss a magnet's gap by over 1 eV. It makes those of iron(III)'s and chromium(III)'s oxides too wide, and those of manganese(II)'s compounds too narrow.", "Only one relative direction of the two magnets' spins was tried.", "Nothing tests how far the two crystals would react in time, or whether this interface could be grown. Other faces, endings or oxygen contents can give very different values."], "caution": "Some of these results are doubtful; see the notes after them.", "substrate": {"formula": "NiWO4", "space_group": "P2/c", "lattice_lengths_A": [4.557, 5.634, 4.89], "face": "(010)", "cells_in_the_ending": 1, "outer_planes_before_relaxing": "Ni₂O₄, W₂ at 1.1 Å, O₄ at 1.5 Å, O₄ at 2.7 Å", "on_the_relaxed_bare_face": "each element's outermost atom lies at a depth of 0.0 Å for O, 0.4 Å for Ni and 1.1 Å for W", "hse06_gap_eV": 3.89, "r2scan_rvv10_gap_without_spin_orbit_coupling_eV": 2.11, "spin_orbit_coupling_included": false, "bare_ionisation_energy_eV": 7.55, "bare_electron_affinity_eV": 3.67}, "film": {"formula": "Co", "space_group": "P6_3/mmc", "lattice_lengths_A": [2.466, 2.466, 4.003], "face": "(10-11)", "cells_in_the_ending": 1, "outer_planes_before_relaxing": "Co, Co at 0.3 Å, Co at 1.9 Å, Co at 2.2 Å", "note": "The lattice lengths are the unstrained crystal's, and the bare levels the strained film's.", "bare_work_function_eV": 4.82}, "fit": "4 cells of Co(10-11) on 1 of NiWO₄(010), with [1-210] along [001], in 44.6 Å² and 152 atoms; the film is strained by +0.5% and −0.9% in the plane and +0.2% along its normal", "values": {"electron_barrier_eV": 0.84, "hole_barrier_eV": 3.05, "work_of_separation_J_per_m2": 1.67, "shortest_distance_across_A": 1.93, "interface_dipole_eV": 0.32}, "standard_errors": {}, "definitions": {"electron_barrier_eV": "The substrate's conduction edge less the Fermi level.", "hole_barrier_eV": "The Fermi level less the substrate's valence edge.", "work_of_separation_J_per_m2": "The energy to part the interface into two relaxed slabs, with the film still strained.", "shortest_distance_across_A": "The shortest distance between an atom of the substrate and one of the film.", "interface_dipole_eV": "How far joining raises the film's levels against the substrate's, from where a common vacuum level puts them."}, "search": ["the learned potential PET-MAD, with D3's dispersion, relaxed 32 placings, and has a work of separation of 1.06 J/m² for this one", "NiWO₄ ends, before relaxing and in one cell of its face, in Ni₂O₄, W₂ at 1.1 Å, O₄ at 1.5 Å, O₄ at 2.7 Å", "Co ends, before relaxing and in one cell of its face, in Co, Co at 0.3 Å, Co at 1.9 Å, Co at 2.2 Å", "the potential has no spin, and was given Mg in place of Ni and Ni in place of Co", "in the search, ferromagnetic Co kept its bulk's structure throughout"], "other_endings": [], "bonding": "shortest distance across 1.93 Å (Co–O, the film's atom first); contacts within 1.17 times their covalent radii and 0.7 Å of both atoms' shortest: Co–O 9.0 per nm² at 1.93–2.08 Å, Co–Ni 13.5 per nm² at 2.53–2.89 Å", "magnetism": ["bulk NiWO₄ is antiferromagnetic, with 1.6 µB on Ni, which came lowest from 7 collinear starts in VASP's r²SCAN before it was relaxed, by 11 meV for each magnetic atom; longer and non-collinear orders weren't tried, and the real crystal's may differ", "in our DFT code's spheres, which differ from VASP's, its magnetic atoms nearest the interface have 1.2 to 1.3 µB on Ni, against 1.6 µB on Ni at the bare face; inside the slab they have 1.6 µB on Ni", "NiWO₄'s cells are counted as magnetic ones, and its slab's moments needn't cancel", "NiWO₄'s edges leave out spin–orbit coupling", "with spins started as in the bulk, the joined cell has 100.5 µB, and its parts 100.9"], "moments_of_the_structures_atoms_bohr_magnetons": [-0.02, 0.02, 0.02, -0.02, 1.58, -1.58, -0.0, 0.0, -0.05, 0.05, 0.05, -0.05, 0.02, -0.02, -0.02, 0.02, 0.0, 0.0, 1.64, -1.64, 0.05, -0.05, -0.05, 0.05, -0.05, 0.05, 0.05, -0.05, 1.63, -1.63, -0.0, 0.0, -0.02, 0.02, 0.02, -0.02, 0.02, -0.02, -0.02, 0.02, -0.0, 0.0, 1.62, -1.62, 0.06, -0.06, -0.06, 0.06, -0.05, 0.05, 0.05, -0.05, 1.62, -1.62, -0.0, -0.0, -0.02, 0.02, 0.02, -0.02, 0.02, -0.02, -0.02, 0.02, 0.0, -0.0, 1.63, -1.63, 0.06, -0.06, -0.05, 0.06, -0.06, 0.05, 0.06, -0.05, 1.63, -1.63, 0.0, -0.0, -0.02, 0.02, 0.02, -0.02, 0.01, -0.02, -0.02, 0.01, -0.01, 0.0, 1.2, -1.33, 0.04, 0.01, 0.02, 0.02, 2.05, 2.0, 1.89, 1.89, 1.88, 1.87, 1.87, 1.88, 1.91, 1.87, 1.94, 1.93, 1.96, 2.07, 2.06, 2.01, 1.89, 1.89, 1.88, 1.87, 1.87, 1.88, 1.89, 1.87, 1.92, 1.93, 1.86, 2.06, 2.06, 2.01, 1.89, 1.9, 1.89, 1.87, 1.89, 1.87, 1.89, 1.88, 1.93, 1.9, 1.96, 1.97, 2.06, 2.0, 1.89, 1.9, 1.89, 1.87, 1.88, 1.86, 1.89, 1.9, 1.91, 1.91, 2.04, 1.97], "structure": {"cell_A": [[4.89, 0.0, 0.0], [-0.04, 9.114, 0.0], [0.0, 0.0, 48.0]], "symbols": "O O O O Ni Ni W W O O O O O O O O W W Ni Ni O O O O O O O O Ni Ni W W O O O O O O O O W W Ni Ni O O O O O O O O Ni Ni W W O O O O O O O O W W Ni Ni O O O O O O O O Ni Ni W W O O O O O O O O W W Ni Ni O O O O Co Co Co Co Co Co Co Co Co Co Co Co Co Co Co Co Co Co Co Co Co Co Co Co Co Co Co Co Co Co Co Co Co Co Co Co Co Co Co Co Co Co Co Co Co Co Co Co Co Co Co Co Co Co Co Co", "substrate_atoms": 96, "positions_from_the_learned_potential_A": [[4.53, 5.73, 6.53], [2.75, 7.94, 6.53], [4.55, 1.18, 6.53], [2.77, 3.38, 6.53], [1.18, 9.11, 7.03], [1.2, 4.56, 7.03], [3.64, 6.83, 7.61], [3.66, 2.28, 7.61], [2.14, 5.81, 8.13], [0.24, 7.86, 8.13], [2.16, 1.26, 8.13], [0.26, 3.3, 8.13], [2.7, 7.86, 9.31], [4.57, 5.82, 9.32], [2.72, 3.3, 9.31], [4.59, 1.26, 9.32], [1.19, 6.84, 9.78], [1.21, 2.28, 9.78], [3.63, 9.11, 10.63], [3.65, 4.55, 10.63], [0.43, 8.0, 10.9], [1.95, 5.67, 10.9], [0.45, 3.45, 10.9], [1.97, 1.11, 10.9], [4.4, 5.65, 12.32], [2.87, 8.02, 12.32], [4.42, 1.09, 12.32], [2.89, 3.46, 12.32], [1.18, 9.11, 12.52], [1.2, 4.56, 12.52], [3.64, 6.84, 13.44], [3.66, 2.28, 13.44], [2.07, 5.82, 13.84], [0.31, 7.85, 13.84], [2.09, 1.26, 13.84], [0.33, 3.29, 13.84], [2.76, 7.85, 15.06], [4.52, 5.82, 15.06], [2.78, 3.29, 15.06], [4.54, 1.26, 15.06], [1.19, 6.84, 15.46], [1.21, 2.28, 15.46], [3.67, 0.0, 16.39], [3.65, 4.56, 16.39], [0.43, 8.02, 16.59], [1.96, 5.65, 16.59], [0.45, 3.46, 16.59], [1.98, 1.09, 16.59], [4.4, 5.65, 17.95], [2.87, 8.02, 17.95], [4.42, 1.09, 17.95], [2.89, 3.46, 17.95], [1.18, 9.11, 18.15], [1.2, 4.56, 18.15], [3.64, 6.84, 19.07], [3.66, 2.28, 19.07], [2.07, 5.82, 19.48], [0.31, 7.85, 19.48], [2.09, 1.26, 19.48], [0.33, 3.29, 19.48], [2.76, 7.85, 20.7], [4.52, 5.82, 20.7], [2.78, 3.29, 20.7], [4.54, 1.26, 20.7], [1.19, 6.84, 21.1], [1.21, 2.28, 21.1], [3.67, 0.0, 22.02], [3.65, 4.56, 22.02], [0.43, 8.02, 22.22], [1.96, 5.65, 22.22], [0.45, 3.46, 22.22], [1.98, 1.09, 22.22], [4.4, 5.66, 23.64], [2.89, 8.0, 23.64], [4.41, 1.11, 23.67], [2.9, 3.44, 23.67], [1.23, 0.0, 23.85], [1.2, 4.55, 23.86], [3.67, 6.85, 24.75], [3.65, 2.27, 24.78], [2.13, 5.79, 25.21], [0.31, 7.84, 25.19], [2.1, 1.26, 25.24], [0.28, 3.3, 25.25], [2.76, 7.84, 26.38], [4.6, 5.78, 26.38], [2.72, 3.28, 26.45], [4.55, 1.26, 26.43], [1.25, 6.78, 26.82], [1.21, 2.24, 26.88], [3.62, 9.1, 27.61], [3.67, 4.57, 27.58], [0.38, 7.9, 27.94], [2.09, 5.74, 28.02], [0.36, 3.32, 28.13], [1.95, 1.08, 28.03], [1.55, 3.93, 41.47], [2.78, 1.82, 41.16], [1.56, 0.39, 39.58], [1.55, 2.83, 39.27], [2.78, 1.4, 37.7], [2.77, 3.84, 37.38], [1.55, 2.4, 35.81], [1.54, 4.85, 35.49], [2.77, 3.42, 33.92], [1.56, 1.3, 33.6], [1.55, 4.42, 32.03], [2.78, 2.31, 31.71], [1.56, 0.88, 30.14], [1.55, 3.32, 29.83], [2.75, 8.49, 41.47], [3.98, 6.38, 41.16], [2.77, 4.94, 39.58], [2.76, 7.39, 39.27], [3.98, 5.95, 37.7], [3.97, 8.4, 37.38], [2.76, 6.96, 35.81], [2.79, 0.29, 35.49], [3.98, 7.97, 33.92], [2.76, 5.86, 33.6], [2.75, 8.98, 32.03], [3.98, 6.87, 31.71], [2.76, 5.43, 30.14], [2.75, 7.88, 29.83], [3.99, 3.93, 41.47], [0.33, 1.82, 41.16], [4.01, 0.39, 39.58], [4.0, 2.83, 39.27], [0.34, 1.4, 37.7], [0.33, 3.84, 37.38], [4.0, 2.4, 35.81], [3.99, 4.85, 35.49], [0.33, 3.42, 33.92], [4.0, 1.3, 33.6], [3.99, 4.42, 32.03], [0.33, 2.31, 31.71], [4.01, 0.88, 30.14], [4.0, 3.32, 29.83], [0.31, 8.49, 41.47], [1.54, 6.38, 41.16], [0.32, 4.94, 39.58], [0.31, 7.39, 39.27], [1.54, 5.95, 37.7], [1.53, 8.4, 37.38], [0.31, 6.96, 35.81], [0.34, 0.29, 35.49], [1.53, 7.97, 33.92], [0.32, 5.86, 33.6], [0.3, 8.98, 32.03], [1.54, 6.87, 31.71], [0.32, 5.43, 30.14], [0.31, 7.88, 29.83]], "relaxed_positions_A": [[4.53, 5.73, 6.53], [2.75, 7.94, 6.53], [4.55, 1.18, 6.53], [2.77, 3.38, 6.53], [1.18, 9.11, 7.03], [1.2, 4.56, 7.03], [3.64, 6.83, 7.61], [3.66, 2.28, 7.61], [2.14, 5.81, 8.13], [0.24, 7.86, 8.13], [2.16, 1.26, 8.13], [0.26, 3.3, 8.13], [2.7, 7.86, 9.31], [4.57, 5.82, 9.32], [2.72, 3.3, 9.31], [4.59, 1.26, 9.32], [1.19, 6.84, 9.78], [1.21, 2.28, 9.78], [3.63, 9.11, 10.63], [3.65, 4.55, 10.63], [0.43, 8.0, 10.9], [1.95, 5.67, 10.9], [0.45, 3.45, 10.9], [1.97, 1.11, 10.9], [4.4, 5.65, 12.32], [2.87, 8.02, 12.32], [4.42, 1.09, 12.32], [2.89, 3.46, 12.32], [1.18, 9.11, 12.52], [1.2, 4.56, 12.52], [3.64, 6.84, 13.44], [3.66, 2.28, 13.44], [2.07, 5.82, 13.84], [0.31, 7.85, 13.84], [2.09, 1.26, 13.84], [0.33, 3.29, 13.84], [2.76, 7.85, 15.06], [4.52, 5.82, 15.06], [2.78, 3.29, 15.06], [4.54, 1.26, 15.06], [1.19, 6.84, 15.46], [1.21, 2.28, 15.46], [3.67, 0.0, 16.39], [3.65, 4.56, 16.39], [0.43, 8.02, 16.59], [1.96, 5.65, 16.59], [0.45, 3.46, 16.59], [1.98, 1.09, 16.59], [4.4, 5.65, 17.95], [2.87, 8.02, 17.95], [4.42, 1.09, 17.95], [2.89, 3.46, 17.95], [1.18, 9.11, 18.15], [1.2, 4.56, 18.15], [3.64, 6.84, 19.07], [3.66, 2.28, 19.07], [2.07, 5.82, 19.48], [0.31, 7.85, 19.48], [2.09, 1.26, 19.48], [0.33, 3.29, 19.48], [2.76, 7.85, 20.7], [4.52, 5.82, 20.7], [2.78, 3.29, 20.7], [4.54, 1.26, 20.7], [1.19, 6.84, 21.1], [1.21, 2.28, 21.1], [3.67, 0.0, 22.02], [3.65, 4.56, 22.02], [0.43, 8.02, 22.22], [1.96, 5.65, 22.22], [0.45, 3.46, 22.22], [1.98, 1.09, 22.22], [4.39, 5.65, 23.6], [2.87, 8.0, 23.59], [4.42, 1.09, 23.61], [2.89, 3.44, 23.61], [1.22, -0.01, 23.79], [1.2, 4.55, 23.8], [3.64, 6.84, 24.73], [3.66, 2.28, 24.74], [2.08, 5.78, 25.14], [0.31, 7.84, 25.12], [2.09, 1.23, 25.15], [0.32, 3.28, 25.14], [2.75, 7.83, 26.33], [4.54, 5.76, 26.33], [2.77, 3.26, 26.37], [4.53, 1.22, 26.37], [1.21, 6.77, 26.72], [1.21, 2.19, 26.74], [3.6, 9.08, 27.79], [3.64, 4.52, 27.67], [0.33, 7.93, 27.84], [2.03, 5.75, 27.98], [0.43, 3.36, 27.93], [1.99, 1.07, 27.94], [1.55, 3.92, 41.38], [2.78, 1.81, 41.06], [1.57, 0.38, 39.49], [1.56, 2.82, 39.18], [2.79, 1.39, 37.6], [2.78, 3.83, 37.29], [1.56, 2.4, 35.71], [1.55, 4.84, 35.4], [2.78, 3.43, 33.82], [1.6, 1.26, 33.53], [1.55, 4.47, 31.91], [2.84, 2.28, 31.67], [1.53, 1.05, 29.96], [2.06, 3.43, 29.82], [2.76, 8.48, 41.38], [3.99, 6.37, 41.06], [2.77, 4.93, 39.49], [2.76, 7.38, 39.18], [3.99, 5.94, 37.6], [3.98, 8.39, 37.29], [2.76, 6.95, 35.71], [2.79, 0.29, 35.4], [3.99, 7.99, 33.82], [2.75, 5.82, 33.51], [2.77, 9.0, 31.93], [3.93, 6.85, 31.64], [2.85, 5.65, 29.85], [2.39, 7.99, 29.83], [4.0, 3.92, 41.38], [0.34, 1.81, 41.06], [4.01, 0.38, 39.49], [4.0, 2.82, 39.18], [0.34, 1.39, 37.6], [0.33, 3.83, 37.29], [4.0, 2.4, 35.71], [3.99, 4.84, 35.4], [0.33, 3.44, 33.81], [4.05, 1.26, 33.51], [3.97, 4.42, 31.78], [0.41, 2.3, 31.69], [3.98, 0.96, 30.09], [4.47, 3.23, 29.7], [0.31, 8.48, 41.38], [1.54, 6.37, 41.06], [0.33, 4.93, 39.49], [0.32, 7.38, 39.18], [1.54, 5.94, 37.6], [1.53, 8.39, 37.29], [0.32, 6.95, 35.71], [0.35, 0.29, 35.4], [1.53, 7.97, 33.83], [0.28, 5.81, 33.5], [0.35, 9.0, 31.88], [1.48, 6.84, 31.66], [0.39, 5.53, 30.07], [-0.1, 7.93, 29.72]], "largest_force_eV_per_A": 0.072}, "notes_on_the_results": {"warnings": ["The slab of NiWO₄ carries a field, by which its levels are put 0.19 eV lower at the interface than in its middle. The values are less sure for that."]}, "run_times": ["structure search with the learned potential PET-MAD and D3 (152 atoms): 367 s on 16 vCPUs (AMD EPYC).", "r²SCAN+rVV10 potentials and edges of a bulk crystal in our DFT code (24 atoms): 18 s on 16 vCPUs (AMD EPYC).", "HSE06 band edges of a bulk crystal in our DFT code (24 atoms): 15 s on 60 vCPUs (AMD EPYC).", "r²SCAN+rVV10 relaxation of a slab in our DFT code, 5 runs (56 to 152 atoms): 263 to 4,294 s each on 16 vCPUs (Intel Xeon).", "r²SCAN+rVV10 single point of a slab in our DFT code (152 atoms): 1,950 s on 60 vCPUs (Intel Xeon).", "r²SCAN+rVV10 single point of a slab in our DFT code, 2 runs (56 to 96 atoms): 169 to 357 s each on 16 vCPUs (Intel Xeon)."]}